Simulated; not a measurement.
{"formula": "CsSbTe2", "space_group": "P2_1/c", "property": "Bader charges", "method": {"name": "r²SCAN+rVV10, with Bader's analysis of the density", "program": "our DFT code", "known_error": "In our tests on over 100 crystals, our DFT code's and VASP's mean charges of an element differed by 0.01 e in the median, and by about 0.3 e at most, in perchlorates, where our DFT code's match a calculation with all the electrons."}, "notes": ["Sites are numbered by element in the order of the structure's list, and are given only where an element's atoms differ by 0.05 e or more.", "A Bader charge is not an oxidation state: in a salt it's usually smaller, and in an alloy it also counts how the atoms share the space.", "Our own script averages the atoms' charges, and gives any maximum of the density on a bond between two like atoms of a non-metal or metalloid to those atoms.", "The values leave out spin–orbit coupling.", "The remaining notes are on the crystal's structure and ground state.", "Without spin–orbit coupling, a narrow gap in r²SCAN+rVV10 of a compound of Sb, Te, Hg or Tl can be too wide as well as too narrow."], "structure": {"cell": {"a": 7.777, "b": 10.88, "c": 8.012, "beta": 102.61}, "sites": [["Cs", "4e", 0.1783, 0.0532, 0.2808], ["Sb", "4e", 0.4116, 0.6702, 0.3688], ["Te", "4e", 0.1586, 0.7533, 0.5398], ["Te", "4e", 0.3269, 0.0761, 0.7919]], "relaxed_in": "r²SCAN+rVV10", "starting_structure": "a guess, made by putting other elements into another crystal's structure, and relaxing or resizing it with learned potentials"}, "values": {"mean_charges_e": {"Cs": 0.78, "Sb": 0.51, "Te": -0.65}, "charges_of_unlike_sites_e": {"Te1": -0.62, "Te2": -0.67}, "mean_basin_volumes_Å3": {"Cs": 39.8, "Sb": 30.9, "Te": 47.3}}, "ground_state": {"method": "r²SCAN+rVV10", "program": "our DFT code", "energy_above_hull_meV_per_atom": 0, "magnetic_order": "none"}, "run_times": {"this_property": ["Our DFT code, r²SCAN+rVV10 single point with Bader charges (16 atoms, 60 k-points): 34 s on 16 vCPUs (Intel Xeon)."]}}